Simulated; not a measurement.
{"material": "P-6m2 WC(10-11) on R-3m La₂GeI₂(0001)", "family": "metals on semiconductors and insulators", "design": {"substrate": "La2GeI2", "film": "WC", "fit": 1}, "method": "One abrupt interface between two stoichiometric slabs in vacuum, at 0 K, with the film strained to the substrate. Indices are on the axes of each space group's standard setting. Each crystal was relaxed beforehand in r²SCAN+rVV10 in VASP. The learned potential PET-MAD ranked its faces and endings, and with D3 chose the arrangement, and but for magnetic metals and some other magnets set the film's thinning and inner displacements and each slab's far face, which DFT holds as they are. r²SCAN+rVV10 in our DFT code (PAW, 480 eV, dipole correction) relaxed up to 6 Å on each side of the interface, and the same atoms of each slab alone, for up to three pairs of endings. The values are those of the pair with the highest work of separation less the cost of its two cuts, which is the potential's less what the bare slabs gain in DFT. Band edges are those of the unstrained bulk crystals in HSE06, plus any spin–orbit shift from r²SCAN in VASP, lined up by the atoms' potentials in each slab's middle, and followed to the interface along any field there.", "check_against_measurements": {"summary": "The barriers were compared with published measurements on 249 pairs, whatever face was measured and with a pair's two barriers related by its measured gap, and were 0.45 eV off for electrons and 0.53 for holes (root mean square), with the largest misses on wide gaps. Their differences between two substrates under one metal beat predicting none, though for electrons only narrowly without the gaps of over 5 eV, but those between two metals on one substrate didn't: they were 0.44 eV off against 0.38, though 70% of those measured at 0.2 eV or more had the right sign. The works were compared with those of 62 pairs, mostly from liquid drops on ceramics or glass and then raised by 28% (the median by which the solid metals' calculated surface energies exceed their liquids' measured surface tensions), and were 0.76 J/m² too high on average, most of all on nitrides, SiC and diamond, and their differences were worse than predicting none (1.04 against 0.54 J/m²). The dipole is unchecked. Where two metals' barriers were calculated to differ by 0.65 eV or more, the measured difference was typically a third of that, so a ranking of metals is the calculation's, and may not hold in real contacts. The 25 electron barriers that were calculated at 0.6 eV or less, with 1.5 eV or more for holes, were 0.5 eV too low on average. About a fifth of the library was added after this comparison: most of its magnets, ordered alloys and semimetals, every crystal of over 24 atoms, and those with Pr, Nd or a noble gas. Eleven electron barriers with those metals, seven of them Cr's, were then 0.77 eV off, or 0.43 without Cr on BN, which was 2.2 eV too low. Three more were stopped unfinished.", "properties": {"electron barrier": {"bar": "missed, with an error in a change of substrate of 0.63 eV, against a bar of 0.40 and 1.31 for predicting no change", "least_change_taken_as_resolved": "0.65 eV"}, "hole barrier": {"bar": "missed, with an error in a change of substrate of 0.80 eV, against a bar of 0.40 and 1.71 for predicting no change", "least_change_taken_as_resolved": "0.8 eV"}}, "failed": {"a barrier's change between two metals on one substrate": "an error of 0.44 eV, against a bar of 0.40 and 0.38 for predicting no change", "work of separation": "an error in a change of 1.04 J/m², against a bar of 0.45 and 0.54 for predicting no change"}}, "known_limit": "Against measurements of liquid metals on crystals with a gap, this method's works of separation did worse than predicting no change. They are those of ideal, clean faces, and can be many times the measured ones, above all on diamond, SiC and nitrides. Our DFT code often warns that a k-mesh, which is shifted off Γ, lacks the crystal's symmetry. For 107 bulk crystals with that warning, the HSE06 gaps were within 0.1 eV of VASP's. Its effect on the slabs is untested.", "warnings": ["Nothing tests whether the two crystals would react, or whether this interface could be grown. Other faces, endings or oxygen contents can give very different values."], "caution": "Some of these results are doubtful; see the notes after them.", "substrate": {"formula": "La2GeI2", "space_group": "R-3m", "lattice_lengths_A": [4.477, 4.477, 32.445], "face": "(0001)", "cells_in_the_ending": 1, "outer_planes_before_relaxing": "I, La at 2.1 Å", "hse06_gap_eV": 0.64, "r2scan_rvv10_gap_without_spin_orbit_coupling_eV": 0.61, "spin_orbit_coupling_included": true, "bare_ionisation_energy_eV": 5.1, "bare_electron_affinity_eV": 4.47}, "film": {"formula": "WC", "space_group": "P-6m2", "lattice_lengths_A": [2.905, 2.905, 2.833], "face": "(10-11)", "cells_in_the_ending": 1, "outer_planes_before_relaxing": "W, C at 0.3 Å, W at 1.9 Å, C at 2.2 Å", "note": "The lattice lengths are the unstrained crystal's, and the bare levels the strained film's.", "bare_work_function_eV": 4.22}, "fit": "6 cells of WC(10-11) on 4 of La₂GeI₂(0001), with [10-1-2] along [10-10], in 69.4 Å² and 144 atoms; the film is strained by +2.8% and +2.3% in the plane and −1.2% along its normal", "values": {"electron_barrier_eV": -0.08, "hole_barrier_eV": 0.71, "work_of_separation_J_per_m2": 0.79, "shortest_distance_across_A": 2.88, "interface_dipole_eV": -0.17}, "standard_errors": {"electron_barrier_eV": 0.2, "hole_barrier_eV": 0.2, "interface_dipole_eV": 0.2}, "definitions": {"electron_barrier_eV": "The substrate's conduction edge less the Fermi level.", "hole_barrier_eV": "The Fermi level less the substrate's valence edge.", "work_of_separation_J_per_m2": "The energy to part the interface into two relaxed slabs, with the film still strained.", "shortest_distance_across_A": "The shortest distance between an atom of the substrate and one of the film.", "interface_dipole_eV": "How far joining raises the film's levels against the substrate's, from where a common vacuum level puts them.", "standard_errors": "Rough allowances for tied endings, a field in a slab, charge in r²SCAN's bands or a semimetal's gap on the k-mesh. They aren't statistical, and leave out the method's own error."}, "search": ["the learned potential PET-MAD, with D3's dispersion, relaxed 32 placings, and has a work of separation of 0.79 J/m² for this one", "La₂GeI₂ ends, before relaxing and in one cell of its face, in I, La at 2.1 Å", "WC ends, before relaxing and in one cell of its face, in W, C at 0.3 Å, W at 1.9 Å, C at 2.2 Å"], "other_endings": [], "bonding": "shortest distance across 2.88 Å (W–I, the film's atom first); contacts within 1.17 times their covalent radii and 0.7 Å of both atoms' shortest: W–I 10.1 per nm² at 2.88–3.51 Å", "structure": {"cell_A": [[0.0, 7.755, 0.0], [-8.954, 0.0, 0.0], [0.0, 0.0, 57.6]], "symbols": "I La Ge La I I La Ge La I I La Ge La I I La Ge La I I La Ge La I I La Ge La I I La Ge La I I La Ge La I I La Ge La I I La Ge La I I La Ge La I I La Ge La I C W C W C W C W C W C W C W C W C W C W C W C W C W C W C W C W C W C W C W C W C W C W C W C W C W C W C W C W C W C W C W C W C W C W C W C W C W C W C W C W C W C W", "substrate_atoms": 60, "positions_from_the_learned_potential_A": [[-2.24, 3.88, 7.13], [-2.24, 1.29, 9.2], [-4.48, 2.59, 10.88], [-2.24, 3.88, 12.56], [-2.24, 1.29, 14.63], [-4.48, 2.58, 17.97], [-4.48, 0.0, 20.03], [-2.24, 1.29, 21.7], [-4.48, 2.58, 23.38], [-4.48, 0.0, 25.44], [-2.24, 1.29, 28.78], [-4.48, 2.58, 30.84], [-4.49, 7.75, 32.55], [-2.24, 1.28, 34.1], [-4.4, 2.58, 36.27], [-4.48, 0.01, 7.13], [-4.48, 5.17, 9.2], [-6.72, 6.47, 10.88], [-4.48, 7.75, 12.56], [-4.48, 5.17, 14.63], [-6.72, 6.46, 17.97], [-6.72, 3.88, 20.03], [-4.48, 5.17, 21.7], [-6.72, 6.46, 23.38], [-6.72, 3.88, 25.44], [-4.48, 5.17, 28.78], [-6.72, 6.46, 30.84], [-6.71, 3.87, 32.56], [-4.48, 5.17, 34.14], [-6.71, 6.57, 36.46], [-6.72, 3.88, 7.13], [-6.72, 1.29, 9.2], [-0.0, 2.59, 10.88], [-6.72, 3.88, 12.56], [-6.72, 1.29, 14.63], [-0.0, 2.58, 17.97], [-8.95, 0.0, 20.03], [-6.72, 1.29, 21.7], [-0.0, 2.58, 23.38], [-8.95, 0.0, 25.44], [-6.72, 1.29, 28.78], [-8.95, 2.58, 30.84], [-8.94, 7.75, 32.55], [-6.72, 1.29, 34.15], [-0.08, 2.58, 36.26], [-0.0, 0.01, 7.13], [-0.0, 5.17, 9.2], [-2.24, 6.47, 10.88], [-0.0, 7.75, 12.56], [-8.95, 5.17, 14.63], [-2.24, 6.46, 17.97], [-2.24, 3.88, 20.03], [-8.95, 5.17, 21.7], [-2.24, 6.46, 23.38], [-2.24, 3.88, 25.44], [-0.0, 5.17, 28.78], [-2.24, 6.46, 30.84], [-2.24, 3.89, 32.54], [-8.94, 5.16, 34.14], [-2.23, 6.43, 36.21], [-6.68, 7.2, 50.47], [-5.18, 0.97, 50.18], [-6.68, 1.55, 48.66], [-6.68, 7.09, 48.37], [-5.19, 7.61, 46.79], [-6.68, 1.5, 46.48], [-5.18, 2.02, 44.93], [-5.18, 7.55, 44.62], [-6.67, 0.31, 43.07], [-5.18, 1.97, 42.76], [-5.18, 6.36, 41.2], [-6.68, 0.27, 40.87], [-5.2, 0.8, 39.36], [-3.69, 2.46, 39.11], [-8.17, 3.32, 50.47], [-6.67, 4.85, 50.18], [-8.17, 5.43, 48.66], [-8.17, 3.21, 48.37], [-6.68, 3.74, 46.79], [-8.17, 5.38, 46.48], [-6.68, 5.9, 44.93], [-6.68, 3.67, 44.62], [-8.17, 4.19, 43.07], [-6.68, 5.84, 42.75], [-6.68, 2.49, 41.21], [-8.18, 4.15, 40.87], [-6.68, 4.65, 39.36], [-5.18, 6.33, 39.12], [-0.71, 7.2, 50.47], [-8.17, 0.97, 50.18], [-0.71, 1.55, 48.66], [-0.71, 7.09, 48.37], [-8.17, 7.61, 46.79], [-0.71, 1.5, 46.48], [-8.17, 2.02, 44.93], [-8.17, 7.55, 44.62], [-0.71, 0.31, 43.06], [-8.17, 1.97, 42.76], [-8.17, 6.36, 41.2], [-0.71, 0.28, 40.85], [-8.16, 0.8, 39.36], [-6.68, 2.46, 39.16], [-2.2, 3.32, 50.47], [-0.7, 4.85, 50.18], [-2.2, 5.43, 48.66], [-2.2, 3.21, 48.37], [-0.71, 3.74, 46.79], [-2.2, 5.38, 46.48], [-0.71, 5.9, 44.93], [-0.71, 3.67, 44.62], [-2.2, 4.19, 43.06], [-0.71, 5.85, 42.75], [-0.71, 2.48, 41.21], [-2.2, 4.15, 40.85], [-0.7, 4.69, 39.34], [-8.17, 6.33, 39.12], [-3.69, 7.2, 50.47], [-2.2, 0.97, 50.18], [-3.69, 1.55, 48.66], [-3.69, 7.09, 48.37], [-2.2, 7.61, 46.79], [-3.69, 1.5, 46.48], [-2.2, 2.02, 44.93], [-2.2, 7.55, 44.62], [-3.69, 0.31, 43.06], [-2.2, 1.97, 42.75], [-2.2, 6.36, 41.21], [-3.69, 0.27, 40.85], [-2.2, 0.81, 39.33], [-0.71, 2.46, 39.11], [-5.19, 3.32, 50.47], [-3.69, 4.85, 50.18], [-5.18, 5.43, 48.66], [-5.18, 3.21, 48.37], [-3.69, 3.74, 46.79], [-5.18, 5.38, 46.48], [-3.69, 5.9, 44.93], [-3.69, 3.67, 44.62], [-5.18, 4.19, 43.07], [-3.69, 5.85, 42.75], [-3.69, 2.48, 41.21], [-5.18, 4.15, 40.87], [-3.71, 4.69, 39.34], [-2.2, 6.35, 39.1]], "relaxed_positions_A": [[-2.24, 3.88, 7.13], [-2.24, 1.29, 9.2], [-4.48, 2.59, 10.88], [-2.24, 3.88, 12.56], [-2.24, 1.29, 14.63], [-4.48, 2.58, 17.97], [-4.48, 0.0, 20.03], [-2.24, 1.29, 21.7], [-4.48, 2.58, 23.38], [-4.48, 0.0, 25.44], [-2.24, 1.29, 28.78], [-4.48, 2.58, 30.84], [-4.47, 7.77, 32.54], [-2.24, 1.33, 34.16], [-4.59, 2.66, 36.33], [-4.48, 0.01, 7.13], [-4.48, 5.17, 9.2], [-6.72, 6.47, 10.88], [-4.48, 7.75, 12.56], [-4.48, 5.17, 14.63], [-6.72, 6.46, 17.97], [-6.72, 3.88, 20.03], [-4.48, 5.17, 21.7], [-6.72, 6.46, 23.38], [-6.72, 3.88, 25.44], [-4.48, 5.17, 28.78], [-6.72, 6.46, 30.84], [-6.72, 3.89, 32.54], [-4.49, 5.19, 34.14], [-6.71, 6.55, 36.45], [-6.72, 3.88, 7.13], [-6.72, 1.29, 9.2], [-0.0, 2.59, 10.88], [-6.72, 3.88, 12.56], [-6.72, 1.29, 14.63], [0.0, 2.58, 17.97], [-8.95, 0.0, 20.03], [-6.72, 1.29, 21.7], [0.0, 2.58, 23.38], [-8.95, 0.0, 25.44], [-6.72, 1.29, 28.78], [-8.95, 2.58, 30.84], [-8.96, 7.78, 32.54], [-6.72, 1.29, 34.14], [0.1, 2.66, 36.3], [-0.0, 0.01, 7.13], [-0.0, 5.17, 9.2], [-2.24, 6.47, 10.88], [0.0, 7.75, 12.56], [-8.95, 5.17, 14.63], [-2.24, 6.46, 17.97], [-2.24, 3.88, 20.03], [-8.95, 5.17, 21.7], [-2.24, 6.46, 23.38], [-2.24, 3.88, 25.44], [0.0, 5.17, 28.78], [-2.24, 6.46, 30.84], [-2.24, 3.9, 32.55], [-8.95, 5.19, 34.14], [-2.26, 6.52, 36.17], [-6.67, 7.12, 50.37], [-5.17, 0.89, 50.08], [-6.67, 1.47, 48.56], [-6.67, 7.0, 48.27], [-5.18, 7.53, 46.69], [-6.67, 1.42, 46.38], [-5.18, 1.94, 44.83], [-5.18, 7.47, 44.51], [-6.67, 0.23, 42.96], [-5.17, 1.88, 42.66], [-5.18, 6.26, 41.09], [-6.67, 0.17, 40.77], [-5.16, 0.7, 39.25], [-3.6, 2.32, 39.03], [-8.16, 3.24, 50.37], [-6.67, 4.77, 50.08], [-8.16, 5.35, 48.56], [-8.16, 3.13, 48.27], [-6.67, 3.66, 46.69], [-8.16, 5.3, 46.38], [-6.67, 5.82, 44.83], [-6.67, 3.59, 44.51], [-8.16, 4.11, 42.96], [-6.67, 5.75, 42.66], [-6.67, 2.39, 41.08], [-8.16, 4.05, 40.78], [-6.67, 4.53, 39.24], [-5.14, 6.19, 39.03], [-0.7, 7.12, 50.37], [-8.16, 0.89, 50.08], [-0.7, 1.47, 48.56], [-0.7, 7.0, 48.27], [-8.16, 7.53, 46.69], [-0.7, 1.42, 46.38], [-8.16, 1.94, 44.83], [-8.16, 7.47, 44.51], [-0.69, 0.23, 42.97], [-8.16, 1.88, 42.66], [-8.15, 6.26, 41.09], [-0.69, 0.18, 40.79], [-8.17, 0.71, 39.25], [-6.67, 2.31, 39.03], [-2.19, 3.24, 50.37], [-0.7, 4.77, 50.08], [-2.19, 5.35, 48.56], [-2.19, 3.13, 48.27], [-0.7, 3.66, 46.69], [-2.19, 5.3, 46.38], [-0.7, 5.82, 44.83], [-0.7, 3.59, 44.51], [-2.19, 4.11, 42.97], [-0.7, 5.76, 42.67], [-0.7, 2.39, 41.11], [-2.19, 4.06, 40.8], [-0.71, 4.6, 39.27], [-8.21, 6.19, 39.03], [-3.69, 7.12, 50.37], [-2.19, 0.89, 50.08], [-3.68, 1.47, 48.56], [-3.68, 7.0, 48.27], [-2.19, 7.53, 46.69], [-3.68, 1.42, 46.38], [-2.19, 1.94, 44.83], [-2.19, 7.47, 44.51], [-3.69, 0.23, 42.97], [-2.19, 1.88, 42.67], [-2.19, 6.27, 41.12], [-3.69, 0.18, 40.79], [-2.19, 0.71, 39.3], [-0.78, 2.32, 39.03], [-5.18, 3.24, 50.37], [-3.68, 4.77, 50.08], [-5.18, 5.35, 48.56], [-5.18, 3.13, 48.27], [-3.68, 3.66, 46.69], [-5.18, 5.3, 46.38], [-3.68, 5.82, 44.83], [-3.68, 3.59, 44.51], [-5.18, 4.11, 42.96], [-3.68, 5.76, 42.67], [-3.68, 2.39, 41.11], [-5.17, 4.05, 40.77], [-3.67, 4.6, 39.26], [-2.17, 6.21, 39.03]], "largest_force_eV_per_A": 0.086}, "notes_on_the_results": {"warnings": ["The Fermi level has reached r²SCAN's own conduction band, whose carriers hold it back, so the barriers are less sure. The edges are read just behind the relaxed atoms.", "A negative barrier's size isn't reliable, since the edges were corrected after the charge had settled, and the k-mesh misses the band's extremum. It means that there is little or no barrier, and that the other is about the gap."]}, "run_times": ["structure search with the learned potential PET-MAD and D3 (144 atoms): 114 s on 16 vCPUs (Intel Xeon).", "r²SCAN+rVV10 potentials and edges of a bulk crystal in our DFT code (5 atoms): 5 s on 16 vCPUs (AMD EPYC).", "HSE06 band edges of a bulk crystal in our DFT code (5 atoms): 9 s on 16 vCPUs (AMD EPYC).", "r²SCAN+rVV10 relaxation of a slab in our DFT code, 3 runs (60 to 144 atoms): 42 to 1,539 s each on 16 vCPUs (Intel Xeon).", "r²SCAN+rVV10 single point of a slab in our DFT code (144 atoms): 5,680 s on 16 vCPUs (Intel Xeon).", "r²SCAN+rVV10 single point of a slab in our DFT code, 2 runs (60 to 84 atoms): 77 to 182 s each on 16 vCPUs (AMD EPYC)."]}